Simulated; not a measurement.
{"material": "P6₃/mmc Ta₃AlC₂(0001) on P-4m2 InGaP₂(112) [zincblende (110)]", "family": "metals on semiconductors and insulators", "design": {"substrate": "InGaP2", "film": "Ta3AlC2", "fit": 1}, "method": "One abrupt interface between two stoichiometric slabs in vacuum, at 0 K, with the film strained to the substrate. Indices are on the axes of each space group's standard setting. Each crystal was relaxed beforehand in r²SCAN+rVV10 in VASP. The learned potential PET-MAD ranked its faces and endings, and with D3 chose the arrangement, and but for magnetic metals and some other magnets set the film's thinning and inner displacements and each slab's far face, which DFT holds as they are. r²SCAN+rVV10 in our DFT code (PAW, 480 eV, dipole correction) relaxed up to 6 Å on each side of the interface, and the same atoms of each slab alone, for up to three pairs of endings. The values are those of the pair with the highest work of separation less the cost of its two cuts, which is the potential's less what the bare slabs gain in DFT. Band edges are those of the unstrained bulk crystals in HSE06, plus any spin–orbit shift from r²SCAN in VASP, lined up by the atoms' potentials in each slab's middle, and followed to the interface along any field there.", "check_against_measurements": {"summary": "The barriers were compared with published measurements on 249 pairs, whatever face was measured and with a pair's two barriers related by its measured gap, and were 0.45 eV off for electrons and 0.53 for holes (root mean square), with the largest misses on wide gaps. Their differences between two substrates under one metal beat predicting none, though for electrons only narrowly without the gaps of over 5 eV, but those between two metals on one substrate didn't: they were 0.44 eV off against 0.38, though 70% of those measured at 0.2 eV or more had the right sign. The works were compared with those of 62 pairs, mostly from liquid drops on ceramics or glass and then raised by 28% (the median by which the solid metals' calculated surface energies exceed their liquids' measured surface tensions), and were 0.76 J/m² too high on average, most of all on nitrides, SiC and diamond, and their differences were worse than predicting none (1.04 against 0.54 J/m²). The dipole is unchecked. Where two metals' barriers were calculated to differ by 0.65 eV or more, the measured difference was typically a third of that, so a ranking of metals is the calculation's, and may not hold in real contacts. The 25 electron barriers that were calculated at 0.6 eV or less, with 1.5 eV or more for holes, were 0.5 eV too low on average. About a fifth of the library was added after this comparison: most of its magnets, ordered alloys and semimetals, every crystal of over 24 atoms, and those with Pr, Nd or a noble gas. Eleven electron barriers with those metals, seven of them Cr's, were then 0.77 eV off, or 0.43 without Cr on BN, which was 2.2 eV too low. Three more were stopped unfinished.", "properties": {"electron barrier": {"bar": "missed, with an error in a change of substrate of 0.63 eV, against a bar of 0.40 and 1.31 for predicting no change", "least_change_taken_as_resolved": "0.65 eV"}, "hole barrier": {"bar": "missed, with an error in a change of substrate of 0.80 eV, against a bar of 0.40 and 1.71 for predicting no change", "least_change_taken_as_resolved": "0.8 eV"}}, "failed": {"a barrier's change between two metals on one substrate": "an error of 0.44 eV, against a bar of 0.40 and 0.38 for predicting no change", "work of separation": "an error in a change of 1.04 J/m², against a bar of 0.45 and 0.54 for predicting no change"}}, "known_limit": "Against measurements of liquid metals on crystals with a gap, this method's works of separation did worse than predicting no change. They are those of ideal, clean faces, and can be many times the measured ones, above all on diamond, SiC and nitrides.", "warnings": ["InGaP₂ is a small ordered cell, which stands for a crystal whose mixed atoms are usually disordered. Its gap and band edges may differ from a random one's by a few tenths of an eV.", "Nothing tests how far the two crystals would react in time, or whether this interface could be grown. Other faces, endings or oxygen contents can give very different values."], "caution": "Some of these results are doubtful; see the notes after them.", "substrate": {"formula": "InGaP2", "space_group": "P-4m2", "lattice_lengths_A": [3.985, 3.985, 5.709], "face": "(112)", "cells_in_the_ending": 1, "outer_planes_before_relaxing": "InGaP₂, InGaP₂ at 2.1 Å", "on_the_relaxed_bare_face": "each element's outermost atom lies at a depth of 0.0 Å for P, 0.7 Å for In and 0.8 Å for Ga", "hse06_gap_eV": 1.78, "r2scan_rvv10_gap_without_spin_orbit_coupling_eV": 1.39, "spin_orbit_coupling_included": true, "bare_ionisation_energy_eV": 5.57, "bare_electron_affinity_eV": 3.79}, "film": {"formula": "Ta3AlC2", "space_group": "P6_3/mmc", "lattice_lengths_A": [3.081, 3.081, 19.154], "face": "(0001)", "cells_in_the_ending": 1, "outer_planes_before_relaxing": "Ta, C at 1.3 Å, Ta at 2.6 Å", "on_the_relaxed_bare_face": "each element's outermost atom lies at a depth of 0.0 Å for Ta, 1.2 Å for C and 7.3 Å for Al", "note": "The lattice lengths are the unstrained crystal's, and the bare levels the strained film's.", "bare_work_function_eV": 5.08}, "fit": "11 cells of Ta₃AlC₂(0001) on 2 of InGaP₂(112), with [5-4-10] along [11-1], in 90.4 Å² and 220 atoms; the film is strained by +3.1% and −3.0% in the plane and +0.1% along its normal", "values": {"electron_barrier_eV": 0.6, "hole_barrier_eV": 1.18, "work_of_separation_J_per_m2": 3.22, "shortest_distance_across_A": 2.46, "interface_dipole_eV": 0.68}, "standard_errors": {}, "definitions": {"electron_barrier_eV": "The substrate's conduction edge less the Fermi level.", "hole_barrier_eV": "The Fermi level less the substrate's valence edge.", "work_of_separation_J_per_m2": "The energy to part the interface into two relaxed slabs, with the film still strained.", "shortest_distance_across_A": "The shortest distance between an atom of the substrate and one of the film.", "interface_dipole_eV": "How far joining raises the film's levels against the substrate's, from where a common vacuum level puts them."}, "search": ["the learned potential PET-MAD, with D3's dispersion, relaxed 64 placings of 2 pairs of endings, and has a work of separation of 3.25 J/m² for this one", "InGaP₂ ends, before relaxing and in one cell of its face, in InGaP₂, InGaP₂ at 2.1 Å", "Ta₃AlC₂ ends, before relaxing and in one cell of its face, in Ta, C at 1.3 Å, Ta at 2.6 Å", "InGaP₂'s indices are on its ordered cell's axes, and its (112) is the (110) face of its parent zincblende"], "other_endings": [], "bonding": "shortest distance across 2.46 Å (Ta–P, the film's atom first); contacts within 1.17 times their covalent radii and 0.7 Å of both atoms' shortest: Ta–P 13.3 per nm² at 2.46–2.70 Å, Ta–Ga 6.6 per nm² at 2.59–2.96 Å, Ta–In 6.6 per nm² at 2.73–3.18 Å", "structure": {"cell_A": [[0.0, 8.022, 0.0], [-11.27, 0.0, 0.0], [0.0, 0.0, 53.76]], "symbols": "P In Ga P P In Ga P P In Ga P P In Ga P P In Ga P P In Ga P P In Ga P P In Ga P P In Ga P P In Ga P P In Ga P P In Ga P P In Ga P P In Ga P P In Ga P P In Ga P P In Ga P P In Ga P P In Ga P P In Ga P P In Ga P P In Ga P Al Ta C Ta C Ta Al Ta C Ta C Ta Al Ta C Ta C Ta Al Ta C Ta C Ta Al Ta C Ta C Ta Al Ta C Ta C Ta Al Ta C Ta C Ta Al Ta C Ta C Ta Al Ta C Ta C Ta Al Ta C Ta C Ta Al Ta C Ta C Ta Al Ta C Ta C Ta Al Ta C Ta C Ta Al Ta C Ta C Ta Al Ta C Ta C Ta Al Ta C Ta C Ta Al Ta C Ta C Ta Al Ta C Ta C Ta Al Ta C Ta C Ta Al Ta C Ta C Ta Al Ta C Ta C Ta Al Ta C Ta C Ta", "substrate_atoms": 88, "positions_from_the_learned_potential_A": [[-1.46, 1.66, 7.17], [-6.01, 3.82, 7.84], [-6.04, 7.75, 7.9], [-1.68, 5.89, 7.33], [-4.23, 7.71, 9.39], [-2.82, 1.78, 9.35], [-2.83, 5.79, 9.43], [-4.22, 3.87, 9.57], [-1.42, 5.73, 11.37], [-5.65, 7.84, 11.5], [-5.65, 3.8, 11.5], [-1.45, 1.89, 11.52], [-4.23, 3.74, 13.39], [-2.82, 5.83, 13.47], [-2.82, 1.82, 13.47], [-4.23, 7.92, 13.56], [-1.41, 1.76, 15.4], [-5.64, 3.85, 15.48], [-5.64, 7.86, 15.48], [-1.41, 5.95, 15.56], [-4.23, 7.8, 17.4], [-2.82, 1.87, 17.49], [-2.82, 5.89, 17.49], [-4.23, 3.97, 17.57], [-1.41, 5.83, 19.41], [-5.64, 7.92, 19.49], [-5.64, 3.91, 19.49], [-1.41, 1.99, 19.58], [-4.23, 3.85, 21.41], [-2.82, 5.94, 21.5], [-2.82, 1.93, 21.5], [-4.23, 0.01, 21.58], [-1.44, 1.84, 23.4], [-5.69, 3.95, 23.48], [-5.69, 7.96, 23.44], [-1.32, 6.03, 23.59], [-4.28, 7.81, 25.32], [-2.8, 1.84, 25.5], [-2.75, 6.01, 25.44], [-4.03, 4.04, 25.41], [-2.1, 6.17, 27.76], [-5.53, 7.21, 27.4], [-4.59, 4.08, 27.61], [-1.63, 2.08, 27.78], [-7.09, 1.66, 7.17], [-0.38, 3.82, 7.84], [-0.4, 7.75, 7.9], [-7.32, 5.89, 7.33], [-9.87, 7.71, 9.39], [-8.45, 1.78, 9.35], [-8.46, 5.79, 9.43], [-9.86, 3.87, 9.57], [-7.05, 5.73, 11.37], [-0.02, 7.84, 11.5], [-0.02, 3.8, 11.5], [-7.09, 1.89, 11.52], [-9.86, 3.74, 13.39], [-8.45, 5.83, 13.47], [-8.45, 1.82, 13.47], [-9.86, 7.92, 13.56], [-7.04, 1.76, 15.4], [-0.0, 3.85, 15.48], [-0.0, 7.86, 15.48], [-7.04, 5.95, 15.56], [-9.86, 7.8, 17.4], [-8.45, 1.87, 17.49], [-8.45, 5.89, 17.49], [-9.86, 3.97, 17.57], [-7.04, 5.83, 19.41], [-0.0, 7.92, 19.49], [-0.0, 3.91, 19.49], [-7.04, 1.99, 19.58], [-9.86, 3.85, 21.41], [-8.45, 5.94, 21.5], [-8.45, 1.93, 21.5], [-9.86, 0.01, 21.58], [-7.08, 1.85, 23.5], [-11.27, 3.89, 23.47], [-0.04, 8.0, 23.38], [-7.09, 6.05, 23.68], [-9.93, 0.02, 25.26], [-8.21, 1.93, 25.82], [-8.67, 6.06, 25.5], [-9.77, 3.98, 25.49], [-8.54, 6.17, 27.9], [-11.19, 0.02, 27.39], [-10.64, 3.94, 27.61], [-6.35, 2.1, 27.81], [-9.36, 2.73, 46.59], [-9.02, 4.46, 44.39], [-7.67, 3.27, 43.15], [-9.39, 2.8, 41.84], [-9.05, 4.52, 40.53], [-7.7, 3.33, 39.26], [-9.42, 2.87, 37.04], [-7.7, 3.33, 34.82], [-9.05, 4.51, 33.57], [-9.39, 2.77, 32.26], [-7.67, 3.24, 30.96], [-9.04, 4.48, 29.71], [-7.31, 4.92, 46.59], [-6.97, 6.65, 44.39], [-5.62, 5.45, 43.15], [-7.34, 4.99, 41.84], [-7.0, 6.71, 40.53], [-5.65, 5.52, 39.26], [-7.37, 5.06, 37.04], [-5.65, 5.52, 34.82], [-6.99, 6.7, 33.57], [-7.31, 4.96, 32.27], [-5.59, 5.45, 30.97], [-6.96, 6.6, 29.76], [-8.34, 7.83, 46.59], [-8.0, 1.54, 44.39], [-6.65, 0.35, 43.15], [-8.36, 7.9, 41.84], [-8.03, 1.6, 40.53], [-6.67, 0.41, 39.26], [-8.39, 7.98, 37.04], [-6.67, 0.41, 34.82], [-8.02, 1.6, 33.58], [-8.35, 7.9, 32.27], [-6.65, 0.36, 30.94], [-7.99, 1.57, 29.72], [-4.24, 4.19, 46.59], [-3.9, 5.92, 44.39], [-2.55, 4.72, 43.15], [-4.26, 4.26, 41.84], [-3.93, 5.98, 40.53], [-2.57, 4.79, 39.26], [-4.3, 4.33, 37.04], [-2.57, 4.79, 34.82], [-3.92, 5.98, 33.57], [-4.24, 4.26, 32.26], [-2.54, 4.73, 30.91], [-3.88, 5.9, 29.62], [-5.27, 7.1, 46.59], [-4.92, 0.81, 44.39], [-3.57, 7.64, 43.15], [-5.29, 7.17, 41.84], [-4.95, 0.87, 40.53], [-3.6, 7.7, 39.26], [-5.32, 7.25, 37.04], [-3.6, 7.7, 34.82], [-4.94, 0.86, 33.58], [-5.25, 7.17, 32.25], [-3.55, 7.63, 30.89], [-4.97, 0.84, 29.73], [-6.29, 2.0, 46.59], [-5.95, 3.73, 44.39], [-4.6, 2.54, 43.15], [-6.31, 2.07, 41.84], [-5.98, 3.79, 40.53], [-4.62, 2.6, 39.26], [-6.34, 2.14, 37.04], [-4.62, 2.6, 34.82], [-5.96, 3.78, 33.58], [-6.3, 2.06, 32.3], [-4.59, 2.53, 30.98], [-5.93, 3.7, 29.79], [-1.17, 3.46, 46.59], [-0.83, 5.19, 44.39], [-10.74, 4.0, 43.15], [-1.19, 3.53, 41.84], [-0.86, 5.25, 40.53], [-10.77, 4.06, 39.26], [-1.22, 3.6, 37.04], [-10.77, 4.06, 34.82], [-0.86, 5.24, 33.57], [-1.18, 3.51, 32.25], [-10.74, 3.97, 30.97], [-0.83, 5.19, 29.7], [-2.19, 6.37, 46.59], [-1.85, 0.08, 44.39], [-0.5, 6.91, 43.15], [-2.21, 6.44, 41.84], [-1.88, 0.14, 40.53], [-0.52, 6.97, 39.26], [-2.25, 6.52, 37.04], [-0.52, 6.98, 34.82], [-1.87, 0.13, 33.57], [-2.21, 6.45, 32.23], [-0.5, 6.91, 30.9], [-1.86, 0.08, 29.57], [-3.22, 1.27, 46.59], [-2.88, 3.0, 44.39], [-1.52, 1.81, 43.15], [-3.24, 1.34, 41.84], [-2.9, 3.06, 40.53], [-1.55, 1.87, 39.26], [-3.27, 1.41, 37.04], [-1.55, 1.87, 34.82], [-2.9, 3.05, 33.57], [-3.22, 1.31, 32.25], [-1.51, 1.78, 30.96], [-2.87, 2.95, 29.73], [-10.39, 5.65, 46.59], [-10.05, 7.37, 44.39], [-8.69, 6.18, 43.15], [-10.41, 5.71, 41.84], [-10.08, 7.43, 40.53], [-8.72, 6.24, 39.26], [-10.44, 5.79, 37.04], [-8.72, 6.25, 34.82], [-10.07, 7.43, 33.57], [-10.41, 5.69, 32.27], [-8.67, 6.15, 31.04], [-9.94, 7.34, 29.77], [-0.14, 0.54, 46.59], [-11.07, 2.27, 44.39], [-9.72, 1.08, 43.15], [-0.17, 0.61, 41.84], [-11.1, 2.33, 40.53], [-9.74, 1.14, 39.26], [-0.2, 0.68, 37.04], [-9.74, 1.14, 34.82], [-11.1, 2.32, 33.57], [-0.16, 0.59, 32.23], [-9.73, 1.08, 30.94], [-11.08, 2.26, 29.66]], "relaxed_positions_A": [[-1.46, 1.66, 7.17], [-6.01, 3.82, 7.84], [-6.04, 7.75, 7.9], [-1.68, 5.89, 7.33], [-4.23, 7.71, 9.39], [-2.82, 1.78, 9.35], [-2.83, 5.79, 9.43], [-4.22, 3.87, 9.57], [-1.42, 5.73, 11.37], [-5.65, 7.84, 11.5], [-5.65, 3.8, 11.5], [-1.45, 1.89, 11.52], [-4.23, 3.74, 13.39], [-2.82, 5.83, 13.47], [-2.82, 1.82, 13.47], [-4.23, 7.92, 13.56], [-1.41, 1.76, 15.4], [-5.64, 3.85, 15.48], [-5.64, 7.86, 15.48], [-1.41, 5.95, 15.56], [-4.23, 7.8, 17.4], [-2.82, 1.87, 17.49], [-2.82, 5.89, 17.49], [-4.23, 3.97, 17.57], [-1.41, 5.83, 19.41], [-5.64, 7.92, 19.49], [-5.64, 3.91, 19.49], [-1.41, 1.99, 19.58], [-4.23, 3.85, 21.41], [-2.82, 5.94, 21.5], [-2.82, 1.93, 21.5], [-4.23, 0.01, 21.58], [-1.46, 1.84, 23.41], [-5.65, 3.97, 23.52], [-5.69, 7.94, 23.45], [-1.32, 6.06, 23.58], [-4.31, 7.78, 25.34], [-2.84, 1.82, 25.53], [-2.71, 6.03, 25.49], [-4.01, 4.05, 25.48], [-2.15, 6.18, 27.85], [-5.46, 7.21, 27.49], [-4.62, 4.1, 27.69], [-1.8, 1.97, 27.85], [-7.09, 1.66, 7.17], [-0.38, 3.82, 7.84], [-0.4, 7.75, 7.9], [-7.32, 5.89, 7.33], [-9.87, 7.71, 9.39], [-8.45, 1.78, 9.35], [-8.46, 5.79, 9.43], [-9.86, 3.87, 9.57], [-7.05, 5.73, 11.37], [-0.02, 7.84, 11.5], [-0.02, 3.8, 11.5], [-7.09, 1.89, 11.52], [-9.86, 3.74, 13.39], [-8.45, 5.83, 13.47], [-8.45, 1.82, 13.47], [-9.86, 7.92, 13.56], [-7.04, 1.76, 15.4], [0.0, 3.85, 15.48], [0.0, 7.86, 15.48], [-7.04, 5.95, 15.56], [-9.86, 7.8, 17.4], [-8.45, 1.87, 17.49], [-8.45, 5.89, 17.49], [-9.86, 3.97, 17.57], [-7.04, 5.83, 19.41], [0.0, 7.92, 19.49], [0.0, 3.91, 19.49], [-7.04, 1.99, 19.58], [-9.86, 3.85, 21.41], [-8.45, 5.94, 21.5], [-8.45, 1.93, 21.5], [-9.86, 0.01, 21.58], [-7.03, 1.87, 23.44], [-11.27, 3.89, 23.5], [-0.02, 8.02, 23.42], [-7.11, 6.04, 23.68], [-9.88, 0.09, 25.27], [-8.13, 1.99, 25.76], [-8.72, 6.07, 25.53], [-9.8, 3.97, 25.53], [-8.6, 6.14, 27.93], [-10.91, 0.38, 27.49], [-10.7, 4.04, 27.67], [-6.5, 2.05, 27.86], [-9.4, 2.71, 46.7], [-9.06, 4.44, 44.51], [-7.71, 3.24, 43.26], [-9.43, 2.78, 41.96], [-9.09, 4.5, 40.65], [-7.74, 3.31, 39.38], [-9.46, 2.85, 37.16], [-7.74, 3.31, 34.94], [-9.1, 4.5, 33.68], [-9.44, 2.77, 32.35], [-7.73, 3.24, 31.06], [-9.09, 4.49, 29.81], [-7.36, 4.89, 46.7], [-7.02, 6.62, 44.51], [-5.66, 5.43, 43.26], [-7.38, 4.96, 41.96], [-7.04, 6.68, 40.65], [-5.69, 5.49, 39.38], [-7.41, 5.04, 37.16], [-5.69, 5.5, 34.94], [-7.04, 6.7, 33.67], [-7.38, 4.97, 32.37], [-5.66, 5.44, 31.04], [-7.05, 6.62, 29.82], [-8.38, 7.81, 46.7], [-8.04, 1.52, 44.51], [-6.69, 0.33, 43.26], [-8.4, 7.88, 41.96], [-8.07, 1.58, 40.65], [-6.71, 0.39, 39.38], [-8.43, 7.95, 37.16], [-6.71, 0.39, 34.94], [-8.08, 1.59, 33.68], [-8.4, 7.89, 32.35], [-6.7, 0.36, 31.04], [-8.05, 1.56, 29.81], [-4.28, 4.17, 46.7], [-3.94, 5.89, 44.51], [-2.59, 4.7, 43.26], [-4.3, 4.23, 41.96], [-3.97, 5.95, 40.65], [-2.61, 4.76, 39.38], [-4.34, 4.31, 37.16], [-2.61, 4.77, 34.94], [-3.97, 5.97, 33.66], [-4.31, 4.26, 32.34], [-2.59, 4.72, 31.03], [-3.92, 5.92, 29.72], [-5.31, 7.08, 46.7], [-4.97, 0.79, 44.51], [-3.61, 7.62, 43.26], [-5.33, 7.15, 41.96], [-4.99, 0.85, 40.65], [-3.64, 7.68, 39.38], [-5.36, 7.22, 37.16], [-3.64, 7.68, 34.94], [-5.0, 0.86, 33.67], [-5.34, 7.17, 32.33], [-3.62, 7.64, 31.0], [-5.05, 0.86, 29.79], [-6.33, 1.98, 46.7], [-5.99, 3.71, 44.51], [-4.64, 2.52, 43.26], [-6.35, 2.05, 41.96], [-6.02, 3.77, 40.65], [-4.66, 2.58, 39.38], [-6.39, 2.12, 37.16], [-4.66, 2.58, 34.94], [-6.01, 3.78, 33.68], [-6.36, 2.05, 32.39], [-4.66, 2.54, 31.06], [-6.01, 3.68, 29.84], [-1.21, 3.44, 46.7], [-0.87, 5.17, 44.51], [-10.79, 3.97, 43.26], [-1.23, 3.51, 41.96], [-0.9, 5.22, 40.65], [-10.81, 4.03, 39.38], [-1.26, 3.58, 37.16], [-10.81, 4.04, 34.94], [-0.91, 5.24, 33.67], [-1.24, 3.52, 32.37], [-10.8, 3.97, 31.06], [-0.9, 5.19, 29.78], [-2.23, 6.35, 46.7], [-1.89, 0.06, 44.51], [-0.54, 6.89, 43.26], [-2.26, 6.42, 41.96], [-1.92, 0.12, 40.65], [-0.56, 6.95, 39.38], [-2.29, 6.49, 37.16], [-0.56, 6.95, 34.94], [-1.93, 0.13, 33.67], [-2.27, 6.44, 32.34], [-0.55, 6.89, 31.01], [-1.91, 0.04, 29.68], [-3.26, 1.25, 46.7], [-2.92, 2.98, 44.51], [-1.56, 1.79, 43.26], [-3.28, 1.32, 41.96], [-2.95, 3.04, 40.65], [-1.59, 1.85, 39.38], [-3.31, 1.39, 37.16], [-1.59, 1.85, 34.94], [-2.96, 3.04, 33.67], [-3.29, 1.33, 32.34], [-1.56, 1.78, 31.04], [-2.9, 2.96, 29.81], [-10.43, 5.62, 46.7], [-10.09, 7.35, 44.51], [-8.74, 6.16, 43.26], [-10.45, 5.69, 41.96], [-10.12, 7.41, 40.65], [-8.76, 6.22, 39.38], [-10.48, 5.77, 37.16], [-8.76, 6.22, 34.94], [-10.12, 7.43, 33.67], [-10.45, 5.7, 32.38], [-8.72, 6.15, 31.11], [-10.02, 7.33, 29.83], [-0.18, 0.52, 46.7], [-11.11, 2.25, 44.51], [-9.76, 1.06, 43.26], [-0.21, 0.59, 41.96], [-11.14, 2.31, 40.65], [-9.79, 1.12, 39.38], [-0.24, 0.66, 37.16], [-9.79, 1.12, 34.94], [-11.15, 2.31, 33.67], [-0.23, 0.6, 32.32], [-9.8, 1.07, 31.04], [-11.16, 2.27, 29.74]], "largest_force_eV_per_A": 0.069}, "notes_on_the_results": {"warnings": ["The joined cell has rearranged, moving an atom of P in InGaP₂ by 1.6 Å, and another search could end elsewhere.", "The crystals have begun to react or mix, and the values include that. These atoms have lost at least half of their shortest bonds to their own crystal, and are bonded to the other: 1 P of InGaP₂ (from Ga to Ta)."]}, "run_times": ["structure search with the learned potential PET-MAD and D3 (220 atoms): 524 s on 16 vCPUs (AMD EPYC).", "r²SCAN+rVV10 potentials and edges of a bulk crystal in our DFT code (4 atoms): 5 s on 16 vCPUs (AMD EPYC).", "HSE06 band edges of a bulk crystal in our DFT code (4 atoms): 8 s on 16 vCPUs (AMD EPYC).", "r²SCAN+rVV10 relaxation of a slab in our DFT code, 3 runs (88 to 220 atoms): 53 to 1,177 s each on 16 vCPUs (AMD EPYC).", "r²SCAN+rVV10 single point of a slab in our DFT code (220 atoms): 520 s on 60 vCPUs (Intel Xeon).", "r²SCAN+rVV10 single point of a slab in our DFT code, 2 runs (88 to 132 atoms): 84 to 277 s each on 16 vCPUs (AMD EPYC)."]}